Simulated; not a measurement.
{"material": "P6/mmm YSi₂(10-10) on P4₂/mnm PbO₂(100)", "family": "metals on semiconductors and insulators", "design": {"substrate": "PbO2", "film": "YSi2 P6/mmm", "fit": 1}, "method": "Our DFT code. r²SCAN+rVV10 with PAW at 480 eV and a dipole correction, on two stoichiometric slabs that meet at one interface, in vacuum. A metal's slab is about 12 Å thick, and another's about 18 to 22 Å, or less in the densest crystals. The learned potential PET-MAD, with D3, thins the strained film, relaxes each slab's far face, and searches the placings of a few stored endings. It moves a magnetic metal, and some other magnets, only as a whole, and those thin as a usual metal does. For up to three pairs of endings, DFT then relaxes up to 6 Å on each side of the interface, with the rest of the film rigid, and the same atoms of each slab alone. The values are those of the pair with the highest work of separation less the cost of its two cuts, which is the potential's less what the bare slabs gain in DFT. Band edges are the unstrained bulk crystals' in HSE06, plus spin–orbit shifts from r²SCAN in VASP where an element is as heavy as Cu (in a magnet, only with Se, Br, Te or I). They are lined up by the atoms' potentials in each slab's middle, and followed to the interface along any field there. Where a metal's carriers enter r²SCAN's own bands, they are read just behind the relaxed atoms. The crystals were relaxed once beforehand in VASP's r²SCAN+rVV10, and PET-MAD ranked their faces.", "check_against_measurements": {"summary": "The barriers were compared with published measurements on 249 pairs, whatever face was measured and with a pair's two barriers related by its measured gap, and were 0.45 eV off for electrons and 0.53 for holes (root mean square), with the largest misses on wide gaps. Their differences between two substrates under one metal beat predicting none, though for electrons only narrowly without the gaps of over 5 eV, but those between two metals on one substrate didn't: they were 0.44 eV off against 0.38, though 70% of those measured at 0.2 eV or more had the right sign. The works were compared with those of 62 pairs, mostly from liquid drops on ceramics or glass and then raised by 28% (the median by which the solid metals' calculated surface energies exceed their liquids' measured surface tensions), and were 0.76 J/m² too high on average, most of all on nitrides, SiC and diamond, and their differences were worse than predicting none (1.04 against 0.54 J/m²). The dipole is unchecked. Where two metals' barriers were calculated to differ by 0.65 eV or more, the measured difference was typically a third of that, so a ranking of metals is the calculation's, and may not hold in real contacts. The 25 electron barriers that were calculated at 0.6 eV or less, with 1.5 eV or more for holes, were 0.5 eV too low on average. About a fifth of the library was added after this comparison: most of its magnets, ordered alloys and semimetals, every crystal of over 24 atoms, and those with Pr, Nd or a noble gas. Eleven electron barriers with those metals, seven of them Cr's, were then 0.77 eV off, or 0.43 without Cr on BN, which was 2.2 eV too low. Three more were stopped unfinished.", "properties": {"electron barrier": {"bar": "missed, with an error in a change of substrate of 0.63 eV, against a bar of 0.40 and 1.31 for predicting no change", "least_change_taken_as_resolved": "0.65 eV"}, "hole barrier": {"bar": "missed, with an error in a change of substrate of 0.80 eV, against a bar of 0.40 and 1.71 for predicting no change", "least_change_taken_as_resolved": "0.8 eV"}}, "failed": {"a barrier's change between two metals on one substrate": "an error of 0.44 eV, against a bar of 0.40 and 0.38 for predicting no change", "work of separation": "an error in a change of 1.04 J/m², against a bar of 0.45 and 0.54 for predicting no change"}}, "known_limit": "Against measurements of liquid metals on crystals with a gap, this method's works of separation did worse than predicting no change. They are those of ideal, clean faces, and can be many times the measured ones, above all on diamond, SiC and nitrides.", "no_result": "PbO₂ has no gap in HSE06 with spin–orbit coupling.", "run_times": ["r²SCAN+rVV10 potentials and edges of a bulk crystal in our DFT code (6 atoms): 19 s on 16 vCPUs (Intel Xeon).", "HSE06 band edges of a bulk crystal in our DFT code (6 atoms): 9 s on 16 vCPUs (AMD EPYC).", "structure search with the learned potential PET-MAD and D3 (234 atoms): 712 s on 16 vCPUs (AMD EPYC)."]}